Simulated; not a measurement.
{"formula": "Sr2Bi2O7", "space_group": "Imma", "property": "infrared spectrum", "method": {"name": "r²SCAN, from the harmonic vibrations at Γ and the Born charges", "program": "dft", "known_error": "In our tests of r²SCAN on 200 measured infrared and Raman lines of 41 crystals, half of the frequencies were within 1.6% and nine in ten within 7%, soft ones worst, but no intensity was compared with a measurement."}, "notes": ["By symmetry, the optical modes are 6Ag + 4B1g + 5B2g + 6B3g, seen in Raman spectra alone; 13B1u + 11B2u + 10B3u, seen in infrared spectra alone; and 8Au, seen in neither.", "The lines are at their harmonic, transverse frequencies. Stability away from Γ wasn't calculated. Only some are described one by one, mostly the strongest. Intensities are areas, averaged over directions and for a mole of the formula as it's written. A relative one has the largest as 100, and is null where symmetry forbids the line. Brackets give the direction of the field that is absorbed. Only the main shares of the kinetic energy are given. A line with no motion named may still stretch bonds.", "The values leave out spin–orbit coupling."], "caution": "Some of these results are doubtful; see the notes after them.", "structure": {"cell": {"a": 7.813, "b": 10.811, "c": 7.893}, "sites": [["Sr", "4a", 0, 0, 0], ["Sr", "4c", 0.25, 0.25, 0.25], ["Bi", "4b", 0, 0, 0.5], ["Bi", "4d", 0.25, 0.25, 0.75], ["O", "4e", 0, 0.25, 0.8527], ["O", "8h", 0, 0.0948, 0.2746], ["O", "16j", 0.2114, 0.1186, 0.5599]], "relaxed_in": "r²SCAN", "starting_structure": "a guess, made by putting other elements into another crystal's structure, and relaxing or resizing it with learned potentials"}, "values": {"infrared_active_lines": 34, "strongest_line_cm-1": 348, "its_intensity_km_per_mol": 1152, "total_intensity_km_per_mol": 8196, "highest_polar_longitudinal_frequency_cm-1": 645, "lines": [{"frequency_cm-1": 58, "symmetry": "B2u (∥ b)", "relative_intensity": 7, "raman_active": false, "kinetic_energy": "Sr 75%, O 16%"}, {"frequency_cm-1": 173, "symmetry": "B2u (∥ b)", "relative_intensity": 39, "raman_active": false, "kinetic_energy": "Sr 64%, O 30%"}, {"frequency_cm-1": 233, "symmetry": "B3u (∥ a)", "relative_intensity": 68, "raman_active": false, "kinetic_energy": "O 84%"}, {"frequency_cm-1": 271, "symmetry": "B2u (∥ b)", "relative_intensity": 39, "raman_active": false, "kinetic_energy": "O 51%, Bi 33%, Sr 16%"}, {"frequency_cm-1": 348, "symmetry": "B3u (∥ a)", "relative_intensity": 100, "raman_active": false, "kinetic_energy": "O 74%, Bi 25%", "motion": "stretches Bi–O"}, {"frequency_cm-1": 387, "symmetry": "B1u (∥ c)", "relative_intensity": 42, "raman_active": false, "kinetic_energy": "O 86%"}, {"frequency_cm-1": 547, "symmetry": "B1u (∥ c)", "relative_intensity": 88, "raman_active": false, "kinetic_energy": "O 93%", "motion": "stretches Bi–O"}, {"frequency_cm-1": 565, "symmetry": "B2u (∥ b)", "relative_intensity": 85, "raman_active": false, "kinetic_energy": "O 95%", "motion": "stretches Bi–O"}, {"frequency_cm-1": 567, "symmetry": "B3u (∥ a)", "relative_intensity": 74, "raman_active": false, "kinetic_energy": "O 96%", "motion": "stretches Bi–O"}, {"frequency_cm-1": 681, "symmetry": "B2g", "relative_intensity": null, "raman_active": true, "kinetic_energy": "O 100%", "motion": "stretches Bi–O"}], "all_absorbing_lines_cm-1": [58, 58, 68, 82, 88, 93, 108, 108, 111, 126, 132, 139, 144, 161, 173, 181, 208, 212, 233, 265, 271, 291, 318, 322, 348, 351, 364, 387, 526, 547, 565, 567, 587, 642], "their_relative_intensities": [7, 2, 0, 0, 0, 0, 7, 0, 15, 0, 1, 10, 7, 9, 39, 2, 1, 0, 68, 17, 39, 8, 28, 18, 100, 2, 5, 42, 26, 88, 85, 74, 10, 0]}, "ground_state": {"method": "r²SCAN", "program": "dft", "energy_above_hull_meV_per_atom": 0, "magnetic_order": "none"}, "notes_on_the_results": {"notes": ["The second strongest line, at 547 cm⁻¹, is 88% as strong as the strongest, so a small error could make them change places.", "The Born charges, as means over directions and each element's atoms, are 2.61 for Sr, 5.09 for Bi and −2.20 for O.", "The remaining notes are on the crystal's structure and ground state.", "At its size, the gap in r²SCAN is typically 20 to 40% too narrow, by our tests, and can be under half the real one."]}, "run_times": {"this_property": ["r²SCAN DFPT Γ-point phonons, permittivity and Born charges with their ground state (22 atoms, 4×4×4 k-mesh, 6×6×6 k-mesh for the field's response in a reduced basis): 18 min on 16 vCPUs (AMD EPYC)."]}}